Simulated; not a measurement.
{"capacitor": "A film of polar (Pca2₁) Hf₀.₅Zr₀.₅O₂ (001), 8 cation planes thick, at the polar bulk's lattice, between Hf(0001) electrodes, polarised upwards, with one O moved from the film's outermost layer into the electrode at the top face", "model": "It's a periodic stack at 0 K, which starts as one domain with abrupt, coherent interfaces, though the search may move their outermost anions. One slab of the electrode joins the film's top to the next image's bottom, which shorts the capacitor. The cell's area is 79.2 Å², each plane has 6 of the film's cations, and the electrodes are strained onto it. The alloy is one ordered arrangement, with the same composition in every layer, so its gap can differ from a random alloy's. Unless a change is named, the film starts stoichiometric, with each face ending in half of a plane of O, one for each outermost cation. Polarisation is counted from the cubic fluorite's, with every O kept between its two planes of cations.", "method": "Plane-wave PAW DFT in VASP 6.6.1 at 520 eV, with 2 irreducible k-points, Gaussian smearing of 0.15 eV and no spin. For each face the learned potential PET-MAD proposed structures, from a basin-hopping search of the registry and the outermost atoms' places, at one orientation of the electrode. Where it found several low ones, they were ranked by three DFT steps each, in a film of 6 cation planes whose middle was held as in the bulk. The whole stack's atoms and its third cell vector were then relaxed in r²SCAN+rVV10, with PET-MAD proposing the steps. Every other method is a single point on that structure. In that relaxed stack PET-MAD tried 18 anions to take and 24 places for the atom. After three DFT steps its best starts had 0.00 eV and 0.01 eV over the one that was relaxed in r²SCAN+rVV10, as a neutral cell. The defect repeats every 79 Å² (1.3×10¹⁴ cm⁻²), with its nearest image 5.2 Å away. A defect can trade electrons with the electrodes, and a charged one is then a sheet of charge, which can cost more than a dilute one would. No atom enters or leaves the cell. Where atoms took each other's sites, the defect is given where it ended. The emptied site is carried with the cation planes beside it. The bands' shifts are those of the electrostatic potential at the cations. A barrier is the distance from the Fermi level to the film's band edge, extrapolated to its outermost cations along the straight line of the electrostatic potential at its middle's atoms, whose slope is the field. In a polar (001) fluorite that line is fitted with a tail from each face, which falls to 31% a plane, so its field is the one that the middle would have without the faces' distortions. r²SCAN+rVV10's edges are those of a crystal that repeats the film's middle, on a Γ-centred mesh and without spin–orbit coupling. A layer's offset is null where it lacks a fifth or more of the bulk's anions. The outermost layer has the O on both sides of the outermost cations.", "known_errors": "Against measurements of which electrode takes more oxygen from Hf₀.₅Zr₀.₅O₂, three of four pairs are in the right order, which just misses our mark. TiN rightly comes before RuO₂, Mo and Pt, but W wrongly comes after Pt, by 0.3 eV (9%). Faces of nearly the same energy can have very different barriers, and the search can miss a lower one. Between HfO₂, Hf₀.₅Zr₀.₅O₂ and ZrO₂ on one electrode, beyond the usual shift between those films, 30% of the barriers differed by over 0.25 eV (14% of their mean), and the worst by 2.5 eV, which can reverse the change on switching. So such a difference may come from the face that was found, and not from the film or electrode.", "numerical_checks": "The relaxation took 11 DFT points, and left a largest force of 0.028 eV/Å. A single point with spin ended with moments of up to 0.10 µB, on Zr, and an energy 0.012 eV a cell lower.", "doubts": ["The electrode is strained by up to 5.1%."], "the_film's_bulk": {"lattice": "stress-free", "atoms_in_its_cell": 12, "that_cell's_r²SCAN+rVV10_edges_A": [5.245, 5.035, 5.057], "angles_deg": [90.0, 90.0, 90.0], "gaps_eV": {"r²SCAN+rVV10": 4.59, "PBEsol": 4.03, "LDA": 3.97, "RPBE": 4.14, "TASK": 5.33, "HSE06": 5.75}, "the_polar_phase's_r²SCAN+rVV10_polarisation_across_the_film_uC_per_cm2": 54.7, "its_PBEsol_optical_permittivity": 5.22}, "the_electrodes": {"crystal": "hcp Hf", "face": "Hf(0001)", "r²SCAN+rVV10_bulk_a_b_c_A": [3.184, 3.184, 5.018], "principal_strains_to_fit_the_film_percent": [-4.9, -5.1], "atomic_planes": 4, "atoms_in_its_first_plane": {"Hf": 10}}, "energy_to_make_it_eV": {"r²SCAN+rVV10": -0.46, "PBEsol": -0.55, "LDA": -0.72, "RPBE": -0.1, "the_methods_agree_in_sign": "yes", "PBEsol_on_a_finer_k-mesh": -0.53, "r²SCAN+rVV10_with_spin": -0.48}, "without_the_defect": {"outcome": "It stays polar, with 109% of the bulk's polarisation across its middle.", "r²SCAN+rVV10_barriers_at_the_bottom_and_top_eV": {"for_electrons": [0.92, 1.48], "for_holes": [3.7, 3.14]}, "r²SCAN+rVV10_upward_field_MV_per_cm": 3.2}, "r²SCAN+rVV10_surroundings": {"the_emptied_site": {"height_above_the_bottom_cation_plane_A": 18.06, "its_nearest_atoms_before_A": "Hf 2.01; Zr 2.04; Hf 2.10; O 2.62; O 2.64; O 2.86; O 2.93; O 2.97", "and_after_A": "Hf 2.01; Zr 2.01; Hf 2.20; O 2.24; O 2.33; O 2.93; O 2.97"}, "the_moved_or_added_atom": {"height_above_the_bottom_cation_plane_A": 21.32, "its_nearest_atoms_A": "Hf 2.19; Hf 2.20; Hf 2.22; Hf 2.23; Hf 2.24; Hf 2.25", "Bader_charge_e": -1.48, "depth_past_the_electrode's_first_plane_of_metal_A": 1.14}, "electrons_that_the_electrode's_own_atoms_gain_at_the_bottom_and_top_by_Bader": [-0.06, -0.94], "cation_planes_from_the_bottom": {"height_A": [0.0, 2.5, 5.03, 7.55, 10.08, 12.6, 15.12, 17.55], "cations'_offset_above_their_layer's_anions_A": [null, 0.29, 0.3, 0.3, 0.31, 0.31, 0.31, null], "that_offset_in_the_bulk_A": [0.29, 0.29, 0.29, 0.29, 0.29, 0.29, 0.29, 0.29], "states_at_the_Fermi_level_per_eV_and_cation": [0.083, 0.0044, 0.00052, 7.2e-05, 0.00027, 0.0027, 0.034, 0.29], "cations'_mean_Bader_charge_e": [2.28, 2.67, 2.67, 2.67, 2.67, 2.67, 2.66, 1.94], "that_offset_without_the_defect_A": [null, 0.3, 0.31, 0.31, 0.32, 0.32, 0.32, null], "the_defect's_shift_of_the_bands_against_the_Fermi_level_eV": [-0.02, -0.06, -0.1, -0.13, -0.16, -0.18, -0.17, -0.04]}}, "r²SCAN+rVV10_structure": {"formula": "O96Hf64Zr24", "cell_A": [[5.245, 0.0, 0.0], [0.005, 15.105, 0.0], [2.419, 1.026, 30.876]], "only_these_atoms_are_printed": "those within 4.5 Å of the defect", "the_emptied_site_x_y_z_A": [1.59, 1.91, 18.06], "atoms_x_y_z_A": "Hf 5.11 0.34 15.03; Zr 2.45 3.21 15.15; O 1.04 1.88 15.89; O 3.74 1.65 16.03; O 3.95 14.14 16.25; O 1.42 14.51 16.26; O 1.16 4.36 16.51; O 3.83 4.10 16.52; Hf 5.17 2.78 17.34; Zr 2.80 0.39 17.52; Hf 0.18 13.40 17.54; Zr 2.62 5.51 17.64; O 3.80 1.96 18.79; O 1.48 12.03 18.84; Hf 4.85 0.24 19.83; Hf 2.20 13.69 20.05; Hf 4.75 11.98 20.07; Hf 2.16 1.76 20.18; Hf 4.74 3.28 20.34; Hf 2.13 4.76 20.56; O 1.27 0.11 21.32; Hf 0.36 13.68 22.65; Hf 0.36 1.64 22.70; Hf 3.01 12.18 22.72; Hf 2.98 0.15 22.75; Hf 2.99 3.14 22.91; Hf 2.14 13.70 25.30; Hf 4.78 0.13 25.32"}, "run_times": ["r²SCAN+rVV10 relaxation of the film's bulk crystal in VASP (12 atoms): 974 s on 32 vCPUs (AMD EPYC).", "r²SCAN+rVV10, PBEsol, LDA, RPBE, TASK band edges of the film's bulk crystal in VASP (12 atoms): 110 s on 32 vCPUs (AMD EPYC).", "HSE06 band edges of the film's bulk crystal in VASP (12 atoms): 2,856 s on 32 vCPUs (AMD EPYC).", "r²SCAN+rVV10 Berry phases and PBEsol optical permittivity of the film's bulk crystal in VASP (12 atoms): 1,084 s on 32 vCPUs (AMD EPYC).", "r²SCAN+rVV10 relaxation of an electrode's bulk crystal in VASP (2 atoms): 401 s on 16 vCPUs (AMD EPYC).", "search for an interface's structure with the learned potential PET-MAD, 2 runs (112 atoms): 634 to 676 s each on 32 vCPUs (AMD EPYC, Intel Xeon).", "first relaxation of a capacitor with the learned potential PET-MAD, 8 runs (148 to 184 atoms): 14 to 30 s each on 8 vCPUs (AMD EPYC).", "r²SCAN+rVV10 relaxation of a capacitor in VASP, with steps from PET-MAD, 13 runs (148 to 184 atoms): 1,687 to 8,074 s each on 32 vCPUs (AMD EPYC, Intel Xeon).", "search for a defect's site with the learned potential PET-MAD (184 atoms): 217 s on 32 vCPUs (Intel Xeon).", "r²SCAN+rVV10 single point of a capacitor in VASP, with Bader charges by critic2, 2 runs (184 atoms): 2,524 to 3,615 s each on 32 vCPUs (AMD EPYC).", "PBEsol, LDA, RPBE single points of a capacitor in VASP, 2 runs (184 atoms): 2,536 to 2,636 s each on 32 vCPUs (Intel Xeon).", "PBEsol single point of a capacitor in VASP, 2 runs (184 atoms): 1,416 to 2,247 s each on 32 vCPUs (AMD EPYC).", "r²SCAN+rVV10 single point of a capacitor with spin in VASP, 2 runs (184 atoms): 5,052 to 5,317 s each on 32 vCPUs (AMD EPYC, Intel Xeon).", "TASK single point of a capacitor in VASP (184 atoms): 2,348 s on 32 vCPUs (AMD EPYC).", "r²SCAN+rVV10 band edges and Berry phase of a crystal that repeats the film's middle in VASP (12 atoms): 121 s on 32 vCPUs (Intel Xeon)."]}